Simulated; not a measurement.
{"reaction": "Ni(acac)2 + Zn(C2H5)2 → Ni(C2H5)(acac) + Zn(C2H5)(acac)", "what": "Exchange of ligands in the gas: acac on Ni changes places with C2H5 on the Zn of Zn(C2H5)2.", "abbreviations": {"acac": "acetylacetonate, C5H7O2"}, "about": "One reaction of two uncharged molecules in the gas. The first is a precursor for atomic layer or chemical vapour deposition, a fragment of one or the product of its earlier exchanges, and the other a co-reactant, etchant, by-product or radical that it may meet. Such reactions run where doses overlap, and are only analogues of those on a surface. The reaction was listed by rule, so the same pair may react faster in another way, and its molecules may never have been made. Each is taken as a monomer, though some, such as BH3 and many of Al's, dimerise. Formulas show which atoms are joined, and no multiple bonds.", "method": {"program": "PySCF 2.15.1, in Gaussian basis sets with density fitting. Elements beyond Kr have scalar-relativistic core potentials, and lighter ones no relativity.", "search": "The learned potential OrbMol-v2 searched each molecule's shapes, conformers and spins. It sought the path from random guesses with the bonds half made, and by drawing the free molecules together, and followed each saddle down on both sides. Isomers of one complex are taken to interconvert freely.", "structures": "The lowest few forms of each molecule and the lowest path's saddles were relaxed in ωB97X-D3(BJ), in def2-TZVP with def2-SVP on C and H. So were that path's intermediates, and the reactants' complex and the deepest one where the potential binds them by over 34 kJ/mol, in one whole spin. That functional also gave the harmonic vibrations (by finite differences), the dipoles, the Mayer bond orders and the Hirshfeld charges, whose free atoms are spherical, spin-restricted Hartree–Fock ones.", "energies": "Single points on those structures in def2-TZVPD, with no counterpoise correction. ωB97M-V is the main method, and each molecule has the spin that is lowest in it. Open shells are unrestricted, and so is a singlet saddle, pair's complex or molecule with a partly filled d shell, where ωB97X-D3(BJ) finds that lower. Those states were tested for stability only in that functional, from which the others start. The d⁰ molecules of Cr, Ru and Os were tested too, unless a doubt says otherwise, but are taken as open shells only where all four functionals prefer that by 8 kJ/mol or more, since exact exchange favours it. Other singlet molecules are restricted and untested. r²SCAN has no exact exchange, and usually puts barriers too low. Spin–orbit coupling is left out, but for the levels of free O, OH and halogen atoms, which are from separate first-order PBE0 runs in our DFT code.", "thermal_terms": "Ideal gases at 1 bar, of rigid rotors with unscaled harmonic vibrations, each in one conformer. The entropy of modes under about 100 cm⁻¹ is damped by Grimme's formula. All the methods share these terms.", "rates": "Transition-state theory from the free reactants over each saddle, with Eckart's tunnelling. That is in series with their meeting, as hard spheres 5 Å across, and with the products' parting, by detailed balance with such a meeting (or for a single product, with its falling apart at kT/h). They're forward rates, in the limit of high pressure, with any complex in a steady state. An error of 10 kJ/mol changes one eightfold at 300 °C. The shared entropies' error can be tenfold too, and isn't in the spread."}, "known_errors": ["Against measurements on small molecules, ωB97M-V missed three of our five marks. Its reaction enthalpies are off by 7 kJ/mol on average (8%) in 27 cases with no transition metal, which passed, and by 20 (24%) in 14 with one, which missed. Its 16 rates of abstraction are off threefold on average, which passed. Its 12 other rates are off twentyfold, and their changes between like cases by 106%, which missed. The worst are its only two of transition metals: Ti(NMe2)4 with NH3 is ten million times too slow, for no known reason, and Fe(CO)4 with H2, which changes spin, 20,000 times too fast. Its 20 activation energies are off by 7 kJ/mol (42%), which missed. In that order CCSD(T), which lacks that Ti case, is off by 6%, 16%, elevenfold, eightfold and 21%. Four more cases have no calculated rate. Nearly all the rates are of silanes and germanes, and none is of Mo, W, Ru, Rh or Ir, nor of an exchange between centres, a silylation, an addition to an oxo or a transfer of O.", "In 47 random cases with a rate, most of them small, a separate search from other random starts gave one over ten times higher in 1 (2%), by 300,000 times, and over ten times lower in 2.", "DFT refines only the potential's lowest saddle for a stage, unless that fails. "], "molecules": {"Ni(acac)2": {"spin": "triplet", "other_spins_over_it_kJ_mol": {"singlet": {"ωB97M-V": 2.5, "PW6B95-D3(BJ)": -3.7, "PBE0-D3(BJ)": 3.9, "r²SCAN-D4": -16.6}}, "reacting_bonds": ["Ni–O 1.93 Å, order 0.53; summed over that group's 2 donor atoms, 1.03"], "charges_e": ["Ni +0.42"], "dipole_D": 0.79, "symmetry_number": 2}, "Zn(C2H5)2": {"spin": "singlet", "reacting_bonds": ["Zn–C 1.96 Å, order 0.97"], "charges_e": ["Zn +0.48"], "dipole_D": 0.13, "symmetry_number": 2}, "Ni(C2H5)(acac)": {"spin": "singlet", "other_spins_over_it_kJ_mol": {"triplet": {"ωB97M-V": 12.0, "PW6B95-D3(BJ)": 14.9, "PBE0-D3(BJ)": 4.8, "r²SCAN-D4": 34.9}}, "reacting_bonds": ["Ni–C 1.87 Å, order 1.01"], "charges_e": ["Ni +0.16"], "dipole_D": 0.77, "symmetry_number": 1}, "Zn(C2H5)(acac)": {"spin": "singlet", "reacting_bonds": ["Zn–O 1.95 Å, order 0.51; summed over that group's 2 donor atoms, 1.01"], "charges_e": ["Zn +0.51"], "dipole_D": 3.21, "symmetry_number": 1}}, "reaction_enthalpy_at_298_K_kJ_mol": {"ωB97M-V": 30.2, "PW6B95-D3(BJ)": 24.9, "PBE0-D3(BJ)": 34.7, "r²SCAN-D4": 1.4, "range": "33.3 kJ/mol, 146% of their mean size", "signs": "too near zero to tell"}, "of_which_zero_point_kJ_mol": 1.7, "reaction_entropy_at_298_K_J_mol_K": -24.4, "ωB97M-V_reaction_free_energy_at_1_bar_kJ_mol": {"100 °C": 39.0, "200 °C": 40.8, "300 °C": 42.7, "400 °C": 44.4}, "paths": [{"whole_spin": "singlet", "tries": 336, "path": "The lowest that one search found. A lower one may exist.", "another_search": "Those tries were in two searches, of which the other gave a path that DFT didn't confirm whole.", "stages": [{"saddle_between": "the reactants' complex and the products' complex, by descents in DFT", "imaginary_mode_cm-1": "54i", "enthalpy_over_the_free_reactants_at_298_K_kJ_mol": {"ωB97M-V": -7.6, "PW6B95-D3(BJ)": -14.0, "PBE0-D3(BJ)": -3.0, "r²SCAN-D4": -13.1, "range": "11.0 kJ/mol, 117% of their mean size", "signs": "agree"}, "of_which_zero_point_kJ_mol": 3.6, "entropy_at_298_K_J_mol_K": -225.5, "parting": ["Ni–O 1.91 Å, order 0.43; summed over that group's 2 donor atoms, 0.97", "Zn–C 2.01 Å, order 0.87"], "forming": ["Ni–C 2.62 Å, order 0.16", "Zn–O 2.29 Å, order 0.10"], "charge_on_the_first_reactants_atoms_e": 0.1, "spin_on_them": -0.04, "structure_Å": "Ni 0.00 0.00 0.00; C -2.71 -2.09 2.45; H -2.94 -2.07 3.52; H -3.63 -1.94 1.87; H -2.31 -3.08 2.18; C -1.70 -1.04 2.06; O -1.41 -1.00 0.81; C -1.17 -0.18 3.02; H -1.50 -0.29 4.05; C -0.26 0.87 2.73; C 0.17 1.80 3.83; H -0.15 2.82 3.57; H 1.27 1.81 3.89; H -0.25 1.52 4.81; O 0.24 1.11 1.59; C 3.17 1.82 -2.04; H 3.22 2.70 -1.37; H 4.18 1.50 -2.30; H 2.64 2.14 -2.95; C 2.37 0.74 -1.36; O 1.21 1.09 -0.98; C 2.92 -0.56 -1.25; H 3.92 -0.71 -1.64; C 2.25 -1.68 -0.73; C 2.92 -3.03 -0.79; H 2.31 -3.69 -1.44; H 3.94 -2.98 -1.18; H 2.92 -3.48 0.22; O 1.09 -1.66 -0.20; Zn -1.09 -2.35 -1.02; C -1.18 -0.73 -2.22; H -1.12 0.30 -1.81; H -2.24 -0.77 -2.55; C -0.25 -0.83 -3.43; H 0.81 -0.81 -3.14; H -0.40 -1.78 -3.98; H -0.40 -0.02 -4.16; C -1.36 -4.21 -0.46; H -1.34 -4.89 -1.33; H -2.39 -4.29 -0.06; C -0.36 -4.70 0.60; H 0.66 -4.75 0.19; H -0.60 -5.71 0.99; H -0.31 -4.02 1.47"}]}, {"whole_spin": "triplet", "tries": 316, "path": "The lowest that one search found. A lower one may exist.", "another_search": "Those tries were in two searches, of which the other gave a path that DFT didn't confirm whole.", "stages": [{"no_barrier": "On the potential the free reactants can fall together into an intermediate with both the old and the new bonds with no barrier. ωB97X-D3(BJ) single points at 13 places on that approach, from -25 to -63 kJ/mol over those molecules in their lowest spins, show none over 4 kJ/mol, though one between two of them wouldn't show, and that functional and basis tend to bind more than ωB97M-V does."}, {"no_barrier": "On the potential the free products can fall together into an intermediate with both the old and the new bonds with no barrier. ωB97X-D3(BJ) single points at 17 places on that approach, from -5 to -83 kJ/mol over those molecules in their lowest spins, show none over 4 kJ/mol, though one between two of them wouldn't show, and that functional and basis tend to bind more than ωB97M-V does."}], "lowest_complexes_found": [{"what": "an intermediate with both the old and the new bonds", "enthalpy_over_the_free_reactants_at_298_K_kJ_mol": {"ωB97M-V": -65.5, "PW6B95-D3(BJ)": -63.1, "PBE0-D3(BJ)": -56.1, "r²SCAN-D4": -70.1, "range": "14.0 kJ/mol, 22% of their mean size", "signs": "agree"}, "entropy_at_298_K_J_mol_K": -201.7, "parting": ["Ni–O 1.99 Å, order 0.49; summed over that group's 2 donor atoms, 0.86", "Zn–C 2.10 Å, order 0.61"], "forming": ["Ni–C 2.28 Å, order 0.43", "Zn–O 2.21 Å, order 0.17"], "other_bonds_between_the_two": ["Ni–Zn 2.55 Å, order 0.12", "O–Zn 2.23 Å, order 0.15"], "charge_on_the_first_reactants_atoms_e": 0.02, "spin_on_them": 1.9}, {"what": "the reactants' complex", "enthalpy_over_the_free_reactants_at_298_K_kJ_mol": {"ωB97M-V": -64.1, "PW6B95-D3(BJ)": -59.6, "PBE0-D3(BJ)": -53.4, "r²SCAN-D4": -67.1, "range": "13.7 kJ/mol, 22% of their mean size", "signs": "agree"}, "entropy_at_298_K_J_mol_K": -202.4, "parting": ["Ni–O 1.99 Å, order 0.48; summed over that group's 2 donor atoms, 0.85", "Zn–C 2.04 Å, order 0.76"], "forming": ["Ni–C 2.39 Å, order 0.30", "Zn–O 2.23 Å, order 0.16"], "charge_on_the_first_reactants_atoms_e": 0.02, "spin_on_them": 1.94}]}], "rates": {"whole_spin": "triplet", "no_saddle": "The methods enter only by the reaction's free energy, so their agreement says nothing of the rate's error.", "°C": [100, 200, 300, 400], "log10_rate_constant_cm3_per_molecule_and_s": {"ωB97M-V": [-15.1, -14.1, -13.4, -13.0], "PW6B95-D3(BJ)": [-14.4, -13.5, -13.0, -12.6], "PBE0-D3(BJ)": [-15.7, -14.6, -13.8, -13.3], "r²SCAN-D4": [-11.1, -10.9, -10.8, -10.7], "range": [4.6, 3.7, 3.0, 2.6]}, "ωB97M-V_log10_chance_per_collision": [-5.5, -4.5, -3.9, -3.5], "ωB97M-V_limited_at_300_°C_by": "the products' parting, so this is only a ceiling, and the need to line up can make the real rate far lower"}, "doubts": ["Some of these results are doubtful; see the notes after them."], "notes_on_the_results": {"doubts": ["Ni(acac)2 is lower as a singlet in PW6B95-D3(BJ) (4 kJ/mol) and r²SCAN-D4 (17 kJ/mol), but every method's values are for the triplet.", "The singlet saddle mixes spins (⟨S²⟩ is 0.83 in ωB97M-V, for 0), so one determinant describes it poorly, and nothing was projected out.", "The rate is the triplet path's, which the products in their lowest spins can reach only by a change of spin. That crossing wasn't calculated, and can make it far slower, unless they can first form in that spin at little cost."]}, "run_times": ["search over shapes, conformers and spins, with the learned potential OrbMol-v2 (29 atoms): 203 s on 16 vCPUs (AMD EPYC).", "ωB97X-D3(BJ) relaxations and vibrations, and single points in four functionals, in PySCF (29 atoms): 9,470 s on 16 vCPUs (AMD EPYC).", "search over shapes, conformers and spins, with the learned potential OrbMol-v2, 3 runs (15 to 22 atoms): 30 to 151 s each on 4 vCPUs (AMD EPYC).", "ωB97X-D3(BJ) relaxations and vibrations, and single points in four functionals, in PySCF, 3 runs (15 to 22 atoms): 303 to 4,827 s each on 8 vCPUs (AMD EPYC).", "search for a reaction's path, with the learned potential OrbMol-v2, 2 runs (44 atoms): 3,091 to 3,503 s each on 16 vCPUs (AMD EPYC, Intel Xeon).", "a saddle search in PySCF, with no result as it passed its time limit, 3 runs: 60,004 s each on 32 vCPUs (AMD EPYC).", "a saddle search in PySCF, with no result as it passed its time limit, 2 runs: 60,004 s each on 60 vCPUs (Intel Xeon).", "search for a reaction's path, with the learned potential OrbMol-v2, 2 runs (44 atoms): 2,219 to 4,437 s each on 32 vCPUs (AMD EPYC).", "ωB97X-D3(BJ) saddle search and vibrations, and single points in four functionals, in PySCF (44 atoms): 52,367 s on 60 vCPUs (AMD EPYC).", "ωB97X-D3(BJ) single points along a path, in PySCF, 3 runs (44 atoms): 10,967 to 13,776 s each on 32 vCPUs (AMD EPYC).", "ωB97X-D3(BJ) relaxation of a complex, its vibrations, and single points in four functionals, in PySCF, 4 runs (44 atoms): 20,970 to 36,895 s each on 32 vCPUs (AMD EPYC, Intel Xeon)."]}